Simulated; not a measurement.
{"series": "added X (20.8 per nm², or 2 for each (1×1) cell of the unreconstructed face), on bare cubic TaN(100)", "what_changes": "the halogen X", "about": "These values are gathered from the members' own records, and the series may have further members that aren't given here. A pair of members is compared in the methods that have both. The methods disagree on it if two put it in opposite orders, each by more than any stated margin, and it's otherwise too close to tell if one is within that margin. Signs are counted likewise. A percentage is null where the mean size is within the margin. Agreement between methods doesn't show that they're right.", "quantities": [{"quantity": "the mean energy of 1/2 X₂(g) → X(surface), in eV", "methods_and_checks": ["r²SCAN+rVV10, on the lowest structures that a search on learned potentials and DFT's relaxations found. A mean or a change counts from the starting surface. RPBE and rev-vdW-DF2 are single points on the r²SCAN+rVV10 structures and lattice, and of those only rev-vdW-DF2 has dispersion. The cell keeps the untreated lattice, so a modified layer can be strained. Energies have no zero-point, thermal or spin–orbit terms, and none is a barrier. These values haven't been checked against measurements. "], "members": [{"member": "F", "note": "Back bonds broken in the cell: 20. Added atoms that lie beneath a neighbour: 8. Atoms other than H, N, O, S and halogens that lie over 1.2 Å from the starting places that they best match: 8 Ta (up to 6.5 Å; 8 lifted by over 1.5 Å, and at most 6.1). With so many moved, another matching of the atoms could give far fewer broken and new bonds. The added atoms have parted a group of 32 of its own atoms from the rest, so which atom came from where is unsure. Its own record lists a doubt.", "r²SCAN+rVV10": -4.64, "RPBE": -4.19, "rev-vdW-DF2": -4.31}, {"member": "Cl", "note": "Back bonds broken in the cell: 20. Added atoms that lie beneath a neighbour: 8. Atoms other than H, N, O, S and halogens that lie over 1.2 Å from the starting places that they best match: 8 Ta (up to 7.4 Å; 8 lifted by over 1.5 Å, and at most 7.1). With so many moved, another matching of the atoms could give far fewer broken and new bonds. The added atoms have parted a group of 32 of its own atoms from the rest, so which atom came from where is unsure. Its own record lists a doubt.", "r²SCAN+rVV10": -2.36, "RPBE": -1.79, "rev-vdW-DF2": -2.12}], "agreement": {"margin": 0.03, "all methods": {"on_each_member's_sign": {"agree": 2, "disagree": 0}, "on_each_pair's_order": {"agree": 1, "disagree": 0}}, "RPBE against r²SCAN+rVV10": {"on_each_member's_sign": {"agree": 2, "disagree": 0}, "on_each_pair's_order": {"agree": 1, "disagree": 0}, "mean_difference": 0.51, "mean_absolute_difference_as_percent_of_the_mean_size": 14.6, "mean_absolute_difference_in_changes_between_members_as_percent_of_their_mean_size": 5.3}, "rev-vdW-DF2 against r²SCAN+rVV10": {"on_each_member's_sign": {"agree": 2, "disagree": 0}, "on_each_pair's_order": {"agree": 1, "disagree": 0}, "mean_difference": 0.285, "mean_absolute_difference_as_percent_of_the_mean_size": 8.1, "mean_absolute_difference_in_changes_between_members_as_percent_of_their_mean_size": 3.9}}}, {"quantity": "the change of the work function, in eV", "methods_and_checks": ["r²SCAN+rVV10, on the lowest structures that a search on learned potentials and DFT's relaxations found. A mean or a change counts from the starting surface. RPBE and rev-vdW-DF2 are single points on the r²SCAN+rVV10 structures and lattice, and of those only rev-vdW-DF2 has dispersion. The cell keeps the untreated lattice, so a modified layer can be strained. Energies have no zero-point, thermal or spin–orbit terms, and none is a barrier. These values haven't been checked against measurements. A rebuilt layer's shift of levels depends on the structure that its search ended in, which all the methods share. In 76 such layers a second search moved it by a mean 22% (0.24 eV) in r²SCAN+rVV10, and by up to 2 eV, with a change of sign. It moved 78 plain overlayers' shifts by a mean 4%, and seven of those by 0.05 to 0.5 eV."], "members": [{"member": "F", "note": "Its own record lists a doubt.", "r²SCAN+rVV10": 2.72, "RPBE": 2.63, "rev-vdW-DF2": 2.43}, {"member": "Cl", "note": "Its own record lists a doubt.", "r²SCAN+rVV10": 2.9, "RPBE": 2.82, "rev-vdW-DF2": 2.53}], "agreement": {"margin": 0.03, "all methods": {"on_each_member's_sign": {"agree": 2, "disagree": 0}, "on_each_pair's_order": {"agree": 1, "disagree": 0}}, "RPBE against r²SCAN+rVV10": {"on_each_member's_sign": {"agree": 2, "disagree": 0}, "on_each_pair's_order": {"agree": 1, "disagree": 0}, "mean_difference": -0.085, "mean_absolute_difference_as_percent_of_the_mean_size": 3.0, "mean_absolute_difference_in_changes_between_members_as_percent_of_their_mean_size": 5.6}, "rev-vdW-DF2 against r²SCAN+rVV10": {"on_each_member's_sign": {"agree": 2, "disagree": 0}, "on_each_pair's_order": {"agree": 1, "disagree": 0}, "mean_difference": -0.33, "mean_absolute_difference_as_percent_of_the_mean_size": 11.7, "mean_absolute_difference_in_changes_between_members_as_percent_of_their_mean_size": 44.4}}}, {"quantity": "the energy to take off TaX₂(g), in eV", "methods_and_checks": ["r²SCAN+rVV10. Each value is one local removal from the lowest structure that a search found, with ligands from within 5 Å. What stays behind was only relaxed, so a value is an upper bound, and can jump by several eV between members with the atom that was within reach and how well its hole heals. All the methods share those structures, so their agreement doesn't make such a jump a trend in etching. None has been checked against a measurement. RPBE and rev-vdW-DF2 are single points on the r²SCAN+rVV10 structures and lattice, and of those only rev-vdW-DF2 has dispersion. The cell keeps the untreated lattice, so a modified layer can be strained. Energies have no zero-point, thermal or spin–orbit terms, and none is a barrier."], "members": [{"member": "F", "note": "Bonds cut: 1 Ta–N and 3 Ta–F. It had 2 of its 2 ligands already. Its own record lists a doubt.", "r²SCAN+rVV10": 5.83, "RPBE": 4.37, "rev-vdW-DF2": 5.69}, {"member": "Cl", "note": "Bonds cut: 1 Ta–N and 3 Ta–Cl. It had 2 of its 2 ligands already. Its own record lists a doubt.", "r²SCAN+rVV10": 5.37, "RPBE": 3.7, "rev-vdW-DF2": 5.56}], "agreement": {"margin": 0.03, "all methods": {"on_each_member's_sign": {"agree": 2, "disagree": 0}, "on_each_pair's_order": {"agree": 1, "disagree": 0}}, "RPBE against r²SCAN+rVV10": {"on_each_member's_sign": {"agree": 2, "disagree": 0}, "on_each_pair's_order": {"agree": 1, "disagree": 0}, "mean_difference": -1.56, "mean_absolute_difference_as_percent_of_the_mean_size": 27.9, "mean_absolute_difference_in_changes_between_members_as_percent_of_their_mean_size": 45.7}, "rev-vdW-DF2 against r²SCAN+rVV10": {"on_each_member's_sign": {"agree": 2, "disagree": 0}, "on_each_pair's_order": {"agree": 1, "disagree": 0}, "mean_difference": 0.025, "mean_absolute_difference_as_percent_of_the_mean_size": 2.9, "mean_absolute_difference_in_changes_between_members_as_percent_of_their_mean_size": 71.7}}}, {"quantity": "the energy to take off TaX₅(g), in eV", "methods_and_checks": ["r²SCAN+rVV10. Each value is one local removal from the lowest structure that a search found, with ligands from within 5 Å. What stays behind was only relaxed, so a value is an upper bound, and can jump by several eV between members with the atom that was within reach and how well its hole heals. All the methods share those structures, so their agreement doesn't make such a jump a trend in etching. None has been checked against a measurement. RPBE and rev-vdW-DF2 are single points on the r²SCAN+rVV10 structures and lattice, and of those only rev-vdW-DF2 has dispersion. The cell keeps the untreated lattice, so a modified layer can be strained. Energies have no zero-point, thermal or spin–orbit terms, and none is a barrier."], "members": [{"member": "F", "note": "Bonds cut: 1 Ta–N and 3 Ta–F. It had 5 of its 5 ligands already. With the rest in its lowest known form it would be 3.17 eV in r²SCAN+rVV10, by a run with a doubt. Its own record lists a doubt.", "r²SCAN+rVV10": 3.65, "RPBE": 1.42, "rev-vdW-DF2": 2.91}, {"member": "Cl", "note": "Bonds cut: 1 Ta–N and 3 Ta–Cl. It had 5 of its 5 ligands already. With the rest in its lowest known form it would be 3.01 eV in r²SCAN+rVV10, by a run with a doubt. Its own record lists a doubt.", "r²SCAN+rVV10": 3.21, "RPBE": 0.06, "rev-vdW-DF2": 2.86}], "agreement": {"margin": 0.03, "all methods": {"on_each_member's_sign": {"agree": 2, "disagree": 0}, "on_each_pair's_order": {"agree": 1, "disagree": 0}}, "RPBE against r²SCAN+rVV10": {"on_each_member's_sign": {"agree": 2, "disagree": 0}, "on_each_pair's_order": {"agree": 1, "disagree": 0}, "mean_difference": -2.69, "mean_absolute_difference_as_percent_of_the_mean_size": 78.4, "mean_absolute_difference_in_changes_between_members_as_percent_of_their_mean_size": 209.1}, "rev-vdW-DF2 against r²SCAN+rVV10": {"on_each_member's_sign": {"agree": 2, "disagree": 0}, "on_each_pair's_order": {"agree": 1, "disagree": 0}, "mean_difference": -0.545, "mean_absolute_difference_as_percent_of_the_mean_size": 15.9, "mean_absolute_difference_in_changes_between_members_as_percent_of_their_mean_size": 88.6}}}]}